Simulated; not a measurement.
{"material": "P6₃/mmc WSe₂(0001) on C2/c BiO₂(100)", "family": "junctions of semiconductors and insulators", "design": {"substrate": "BiO2", "film": "WSe2", "fit": 1}, "method": "One abrupt interface between two stoichiometric slabs in vacuum, at 0 K, with the film strained to the substrate. Indices are on the axes of each space group's standard setting. Each crystal was relaxed beforehand in r²SCAN+rVV10 in VASP. The learned potential PET-MAD ranked its faces and endings, and with D3 chose the arrangement, and but for magnetic metals and some other magnets set the film's thinning and inner displacements and each slab's far face, which DFT holds as they are. r²SCAN+rVV10 in our DFT code (PAW, 480 eV, dipole correction) relaxed up to 6 Å on each side of the interface, and the same atoms of each slab alone, for up to three pairs of endings. The values are those of the pair with the highest work of separation less the cost of its two cuts, which is the potential's less what the bare slabs gain in DFT. Band edges are those of the unstrained bulk crystals in HSE06, plus any spin–orbit shift from r²SCAN in VASP, lined up by the atoms' potentials in each slab's middle, and followed to the interface along any field there.", "check_against_measurements": {"summary": "The valence offsets were compared with published measurements on 103 pairs, whatever face was measured, and the conduction offsets on 40, many of them derived from measured gaps. They were 0.91 and 0.93 eV off (root mean square). Half of the valence offsets were within 0.38 eV, but 19 missed by over 1 eV, and the worst by 3.9 eV. Sorted afterwards, those with a face that is said to be made neutral by a partly filled plane, or with a warning of a field, did no better than predicting no change, and those with a gap of over 6 eV were about 1.2 eV off. The work and the dipole are unchecked. About a fifth of the library was added after this comparison: most of its magnets, ordered alloys and semimetals, every crystal of over 24 atoms, and those with Pr, Nd or a noble gas.", "properties": {"valence offset": {"bar": "missed, with a mean error in a change of 0.92 eV, against a bar of 0.35 and 1.76 for predicting no change", "least_change_taken_as_resolved": "0.95 eV"}, "conduction offset": {"bar": "missed, with a mean error in a change of 0.70 eV, against a bar of 0.35 and 1.42 for predicting no change", "least_change_taken_as_resolved": "0.95 eV"}}}, "known_limit": "Our DFT code often warns that a k-mesh, which is shifted off Γ, lacks the crystal's symmetry. For 107 bulk crystals with that warning, the HSE06 gaps were within 0.1 eV of VASP's. Its effect on the slabs is untested.", "warnings": ["Nothing tests how far the two crystals would react in time, or whether this interface could be grown. Other faces, endings or oxygen contents can give very different values."], "caution": "Some of these results are doubtful; see the notes after them.", "substrate": {"formula": "BiO2", "space_group": "C2/c", "lattice_lengths_A": [12.357, 5.165, 5.562], "face": "(100)", "cells_in_the_ending": 1, "outer_planes_before_relaxing": "Bi, O₂ at 1.1 Å, O₂ at 2.1 Å, Bi₂ at 2.9 Å (the cut goes through a plane of Bi₂, and leaves it partly filled, with Bi)", "on_the_relaxed_bare_face": "each element's outermost atom lies at a depth of 0.0 Å for Bi and 0.5 Å for O", "hse06_gap_eV": 2.31, "r2scan_rvv10_gap_without_spin_orbit_coupling_eV": 1.63, "spin_orbit_coupling_included": true, "bare_ionisation_energy_eV": 6.28, "bare_electron_affinity_eV": 3.97}, "film": {"formula": "WSe2", "space_group": "P6_3/mmc", "lattice_lengths_A": [3.299, 3.299, 13.083], "face": "(0001)", "cells_in_the_ending": 1, "outer_planes_before_relaxing": "Se, W at 1.7 Å", "on_the_relaxed_bare_face": "each element's outermost atom lies at a depth of 0.0 Å for Se and 1.7 Å for W", "note": "The lattice lengths are the unstrained crystal's, and the bare levels the strained film's.", "hse06_gap_eV": 1.42, "r2scan_rvv10_gap_without_spin_orbit_coupling_eV": 1.12, "spin_orbit_coupling_included": true, "bare_ionisation_energy_eV": 5.15, "bare_electron_affinity_eV": 3.73}, "fit": "6 cells of WSe₂(0001) on 2 of BiO₂(100), with [1-100] along [001], in 57.5 Å² and 168 atoms; the film is strained by +4.4% and −2.7% in the plane and +0.0% along its normal", "values": {"valence_offset_eV": 1.14, "conduction_offset_eV": 0.25, "work_of_separation_J_per_m2": 0.25, "shortest_distance_across_A": 3.47, "interface_dipole_eV": 0.01, "alignment": "staggered (type II), with the lower conduction edge in BiO₂ and the higher valence edge in WSe₂"}, "standard_errors": {}, "definitions": {"valence_offset_eV": "The film's valence edge less the substrate's.", "conduction_offset_eV": "The film's conduction edge less the substrate's.", "work_of_separation_J_per_m2": "The energy to part the interface into two relaxed slabs, with the film still strained.", "shortest_distance_across_A": "The shortest distance between an atom of the substrate and one of the film.", "interface_dipole_eV": "How far joining raises the film's levels against the substrate's, from where a common vacuum level puts them."}, "search": ["the learned potential PET-MAD, with D3's dispersion, relaxed 32 placings, and has a work of separation of 0.29 J/m² for this one", "BiO₂ ends, before relaxing and in one cell of its face, in Bi, O₂ at 1.1 Å, O₂ at 2.1 Å, Bi₂ at 2.9 Å (the cut goes through a plane of Bi₂, and leaves it partly filled, with Bi)", "WSe₂ ends, before relaxing and in one cell of its face, in Se, W at 1.7 Å"], "other_endings": [], "bonding": "shortest distance across 3.47 Å (Se–Bi, the film's atom first); contacts within 1.17 times their covalent radii and 0.7 Å of both atoms' shortest: none", "structure": {"cell_A": [[0.0, 5.562, 0.0], [-10.33, 0.0, 0.0], [0.0, 0.0, 61.44]], "symbols": "Bi O O O O Bi Bi O O O O Bi Bi O O O O Bi Bi O O O O Bi Bi O O O O Bi Bi O O O O Bi Bi O O O O Bi Bi O O O O Bi Bi O O O O Bi Bi O O O O Bi Bi O O O O Bi Bi O O O O Bi Bi O O O O Bi Bi O O O O Bi Bi O O O O Bi Bi O O O O Bi Se W Se Se W Se Se W Se Se W Se Se W Se Se W Se Se W Se Se W Se Se W Se Se W Se Se W Se Se W Se Se W Se Se W Se Se W Se Se W Se Se W Se Se W Se Se W Se Se W Se Se W Se Se W Se Se W Se Se W Se", "substrate_atoms": 96, "positions_from_the_learned_potential_A": [[-1.47, 1.94, 6.56], [-0.53, 3.8, 7.03], [-4.76, 1.13, 7.1], [-2.16, 0.51, 8.18], [-2.81, 3.05, 8.06], [-1.23, 4.29, 8.89], [-3.93, 1.48, 8.94], [-0.32, 2.61, 9.82], [-4.78, 5.33, 9.78], [-2.14, 4.74, 10.7], [-3.04, 1.96, 10.75], [-3.8, 3.85, 11.83], [-1.36, 1.07, 11.83], [-3.02, 0.16, 12.93], [-2.14, 2.94, 12.93], [-4.83, 2.33, 13.9], [-0.33, 5.12, 13.9], [-3.87, 0.66, 14.76], [-1.29, 3.44, 14.76], [-2.92, 4.54, 15.62], [-2.25, 1.76, 15.62], [-4.73, 1.15, 16.6], [-0.44, 3.93, 16.6], [-1.22, 0.25, 17.69], [-3.95, 3.03, 17.69], [-0.44, 2.13, 18.79], [-4.73, 4.91, 18.79], [-2.25, 4.3, 19.76], [-2.92, 1.52, 19.76], [-1.29, 2.62, 20.62], [-3.87, 5.4, 20.62], [-0.33, 0.94, 21.48], [-4.83, 3.72, 21.48], [-2.14, 3.11, 22.45], [-3.02, 0.33, 22.45], [-3.8, 2.21, 23.55], [-1.36, 4.99, 23.55], [-3.04, 4.1, 24.68], [-2.11, 1.33, 24.63], [-4.82, 0.69, 25.58], [-0.38, 3.52, 25.61], [-3.92, 4.56, 26.5], [-1.22, 1.81, 26.44], [-3.0, 2.78, 27.19], [-2.34, 0.23, 27.32], [-4.62, 5.04, 28.37], [-0.41, 2.15, 28.3], [-3.69, 1.36, 28.78], [-6.63, 1.94, 6.56], [-5.7, 3.8, 7.03], [-9.93, 1.13, 7.1], [-7.32, 0.51, 8.18], [-7.97, 3.05, 8.06], [-6.4, 4.29, 8.89], [-9.1, 1.48, 8.94], [-5.49, 2.61, 9.82], [-9.95, 5.33, 9.78], [-7.3, 4.74, 10.7], [-8.21, 1.96, 10.75], [-8.97, 3.85, 11.83], [-6.53, 1.07, 11.83], [-8.19, 0.16, 12.93], [-7.31, 2.94, 12.93], [-10.0, 2.33, 13.9], [-5.5, 5.12, 13.9], [-9.04, 0.66, 14.76], [-6.46, 3.44, 14.76], [-8.08, 4.54, 15.62], [-7.41, 1.76, 15.62], [-9.89, 1.15, 16.6], [-5.6, 3.93, 16.6], [-6.38, 0.25, 17.69], [-9.11, 3.03, 17.69], [-5.6, 2.13, 18.79], [-9.89, 4.91, 18.79], [-7.41, 4.3, 19.76], [-8.08, 1.52, 19.76], [-6.46, 2.62, 20.62], [-9.04, 5.4, 20.62], [-5.5, 0.94, 21.48], [-10.0, 3.72, 21.48], [-7.31, 3.11, 22.45], [-8.19, 0.33, 22.45], [-8.97, 2.21, 23.55], [-6.53, 4.99, 23.55], [-8.19, 4.09, 24.68], [-7.28, 1.32, 24.63], [-9.98, 0.68, 25.58], [-5.55, 3.53, 25.61], [-9.09, 4.55, 26.49], [-6.39, 1.81, 26.44], [-8.17, 2.77, 27.2], [-7.5, 0.22, 27.32], [-9.8, 5.02, 28.36], [-5.59, 2.15, 28.3], [-8.86, 1.33, 28.79], [-4.54, 4.8, 54.88], [-2.82, 3.89, 53.22], [-4.55, 4.79, 51.57], [-2.84, 3.91, 48.23], [-4.56, 4.81, 46.58], [-2.83, 3.91, 44.92], [-4.55, 4.82, 41.68], [-2.83, 3.92, 40.03], [-4.55, 4.82, 38.37], [-2.85, 0.14, 35.18], [-4.58, 1.04, 33.53], [-2.84, 0.12, 31.89], [-7.99, 4.8, 54.88], [-6.27, 3.89, 53.22], [-7.99, 4.79, 51.57], [-6.28, 3.91, 48.23], [-8.0, 4.81, 46.58], [-6.28, 3.91, 44.92], [-8.0, 4.82, 41.68], [-6.28, 3.92, 40.03], [-8.0, 4.82, 38.37], [-6.29, 0.14, 35.17], [-8.01, 1.04, 33.53], [-6.29, 0.14, 31.86], [-6.27, 2.01, 54.88], [-4.55, 1.11, 53.22], [-6.27, 2.01, 51.57], [-4.56, 1.13, 48.23], [-6.28, 2.03, 46.58], [-4.56, 1.13, 44.92], [-6.28, 2.03, 41.68], [-4.55, 1.13, 40.03], [-6.28, 2.03, 38.37], [-4.58, 2.92, 35.18], [-6.29, 3.83, 33.53], [-4.57, 2.93, 31.88], [-1.1, 4.8, 54.88], [-9.71, 3.89, 53.22], [-1.1, 4.79, 51.57], [-9.72, 3.91, 48.23], [-1.11, 4.81, 46.58], [-9.72, 3.91, 44.92], [-1.11, 4.82, 41.68], [-9.72, 3.92, 40.03], [-1.11, 4.82, 38.37], [-9.73, 0.14, 35.18], [-1.13, 1.04, 33.54], [-9.75, 0.13, 31.89], [-9.71, 2.01, 54.88], [-7.99, 1.11, 53.22], [-9.71, 2.01, 51.57], [-8.0, 1.13, 48.23], [-9.72, 2.03, 46.58], [-8.0, 1.13, 44.92], [-9.72, 2.03, 41.68], [-8.0, 1.13, 40.03], [-9.72, 2.03, 38.37], [-8.01, 2.92, 35.18], [-9.74, 3.82, 33.54], [-8.01, 2.93, 31.88], [-2.82, 2.01, 54.88], [-1.1, 1.11, 53.22], [-2.82, 2.01, 51.57], [-1.11, 1.13, 48.23], [-2.83, 2.03, 46.58], [-1.11, 1.13, 44.92], [-2.83, 2.03, 41.68], [-1.11, 1.13, 40.03], [-2.83, 2.03, 38.37], [-1.13, 2.92, 35.19], [-2.85, 3.81, 33.54], [-1.13, 2.92, 31.87]], "relaxed_positions_A": [[-1.47, 1.94, 6.56], [-0.53, 3.8, 7.03], [-4.76, 1.13, 7.1], [-2.16, 0.51, 8.18], [-2.81, 3.05, 8.06], [-1.23, 4.29, 8.89], [-3.93, 1.48, 8.94], [-0.32, 2.61, 9.82], [-4.78, 5.33, 9.78], [-2.14, 4.74, 10.7], [-3.04, 1.96, 10.75], [-3.8, 3.85, 11.83], [-1.36, 1.07, 11.83], [-3.02, 0.16, 12.93], [-2.14, 2.94, 12.93], [-4.83, 2.33, 13.9], [-0.33, 5.12, 13.9], [-3.87, 0.66, 14.76], [-1.29, 3.44, 14.76], [-2.92, 4.54, 15.62], [-2.25, 1.76, 15.62], [-4.73, 1.15, 16.6], [-0.44, 3.93, 16.6], [-1.22, 0.25, 17.69], [-3.95, 3.03, 17.69], [-0.44, 2.13, 18.79], [-4.73, 4.91, 18.79], [-2.25, 4.3, 19.76], [-2.92, 1.52, 19.76], [-1.29, 2.62, 20.62], [-3.87, 5.4, 20.62], [-0.33, 0.94, 21.48], [-4.83, 3.72, 21.48], [-2.14, 3.11, 22.45], [-3.02, 0.33, 22.45], [-3.8, 2.21, 23.55], [-1.36, 4.99, 23.55], [-3.02, 4.09, 24.68], [-2.12, 1.32, 24.62], [-4.83, 0.66, 25.57], [-0.37, 3.49, 25.58], [-3.93, 4.54, 26.49], [-1.23, 1.79, 26.43], [-2.99, 2.77, 27.19], [-2.36, 0.22, 27.3], [-4.63, 5.03, 28.35], [-0.38, 2.13, 28.27], [-3.7, 1.35, 28.78], [-6.63, 1.94, 6.56], [-5.7, 3.8, 7.03], [-9.93, 1.13, 7.1], [-7.32, 0.51, 8.18], [-7.97, 3.05, 8.06], [-6.4, 4.29, 8.89], [-9.1, 1.48, 8.94], [-5.49, 2.61, 9.82], [-9.95, 5.33, 9.78], [-7.3, 4.74, 10.7], [-8.21, 1.96, 10.75], [-8.97, 3.85, 11.83], [-6.53, 1.07, 11.83], [-8.19, 0.16, 12.93], [-7.31, 2.94, 12.93], [-10.0, 2.33, 13.9], [-5.5, 5.12, 13.9], [-9.04, 0.66, 14.76], [-6.46, 3.44, 14.76], [-8.08, 4.54, 15.62], [-7.41, 1.76, 15.62], [-9.89, 1.15, 16.6], [-5.6, 3.93, 16.6], [-6.38, 0.25, 17.69], [-9.11, 3.03, 17.69], [-5.6, 2.13, 18.79], [-9.89, 4.91, 18.79], [-7.41, 4.3, 19.76], [-8.08, 1.52, 19.76], [-6.46, 2.62, 20.62], [-9.04, 5.4, 20.62], [-5.5, 0.94, 21.48], [-10.0, 3.72, 21.48], [-7.31, 3.11, 22.45], [-8.19, 0.33, 22.45], [-8.97, 2.21, 23.55], [-6.53, 4.99, 23.55], [-8.19, 4.09, 24.67], [-7.28, 1.32, 24.61], [-10.0, 0.65, 25.57], [-5.53, 3.5, 25.58], [-9.1, 4.52, 26.49], [-6.4, 1.8, 26.43], [-8.16, 2.76, 27.19], [-7.52, 0.21, 27.29], [-9.79, 5.01, 28.34], [-5.57, 2.16, 28.26], [-8.85, 1.31, 28.78], [-4.56, 4.91, 55.02], [-2.84, 4.01, 53.37], [-4.56, 4.91, 51.72], [-2.85, 4.03, 48.38], [-4.57, 4.93, 46.73], [-2.85, 4.03, 45.07], [-4.57, 4.93, 41.83], [-2.85, 4.03, 40.17], [-4.57, 4.93, 38.52], [-2.86, 0.13, 35.21], [-4.58, 1.03, 33.54], [-2.84, 0.12, 31.92], [-8.0, 4.91, 55.02], [-6.28, 4.01, 53.37], [-8.01, 4.91, 51.72], [-6.29, 4.03, 48.38], [-8.02, 4.93, 46.73], [-6.29, 4.03, 45.07], [-8.01, 4.93, 41.83], [-6.29, 4.03, 40.17], [-8.01, 4.93, 38.52], [-6.29, 0.14, 35.2], [-8.01, 1.04, 33.54], [-6.29, 0.14, 31.87], [-6.28, 2.13, 55.02], [-4.56, 1.23, 53.37], [-6.28, 2.13, 51.72], [-4.57, 1.24, 48.38], [-6.29, 2.14, 46.73], [-4.57, 1.24, 45.07], [-6.29, 2.15, 41.83], [-4.57, 1.25, 40.17], [-6.29, 2.15, 38.52], [-4.58, 2.91, 35.2], [-6.29, 3.82, 33.55], [-4.57, 2.93, 31.9], [-1.12, 4.91, 55.02], [-9.73, 4.01, 53.37], [-1.12, 4.91, 51.72], [-9.74, 4.03, 48.38], [-1.13, 4.93, 46.73], [-9.74, 4.03, 45.07], [-1.13, 4.93, 41.83], [-9.73, 4.03, 40.17], [-1.13, 4.93, 38.52], [-9.73, 0.14, 35.2], [-1.13, 1.04, 33.56], [-9.75, 0.13, 31.91], [-9.72, 2.13, 55.02], [-8.01, 1.23, 53.37], [-9.73, 2.13, 51.72], [-8.02, 1.24, 48.38], [-9.74, 2.14, 46.73], [-8.02, 1.24, 45.07], [-9.73, 2.15, 41.83], [-8.01, 1.25, 40.17], [-9.73, 2.15, 38.52], [-8.01, 2.92, 35.2], [-9.74, 3.81, 33.56], [-8.02, 2.93, 31.9], [-2.84, 2.13, 55.02], [-1.12, 1.23, 53.37], [-2.84, 2.13, 51.72], [-1.13, 1.24, 48.38], [-2.85, 2.14, 46.73], [-1.13, 1.24, 45.07], [-2.85, 2.15, 41.83], [-1.13, 1.25, 40.17], [-2.85, 2.15, 38.52], [-1.13, 2.91, 35.22], [-2.84, 3.8, 33.56], [-1.13, 2.91, 31.89]], "largest_force_eV_per_A": 0.017}, "notes_on_the_results": {"warnings": ["BiO₂'s bare levels, and so the dipole, are those of its partly filled plane, and may be far from a real surface's. So may the line-up, where the crystals hardly bond.", "The joined cell has rearranged, moving an atom of Se in WSe₂ by 1.7 Å, and another search could end elsewhere.", "Alone, the slab of WSe₂ has rearranged, moving an atom of W by 1.8 Å, much as in the joined cell. Its bare levels are that slab's, and the work is measured against it."]}, "run_times": ["structure search with the learned potential PET-MAD and D3 (168 atoms): 538 s on 16 vCPUs (AMD EPYC).", "r²SCAN+rVV10 potentials and edges of a bulk crystal in our DFT code, 2 runs (6 to 12 atoms): 6 to 20 s each on 16 vCPUs (AMD EPYC).", "HSE06 band edges of a bulk crystal in our DFT code, 2 runs (6 to 12 atoms): 13 to 15 s each on 16 vCPUs (AMD EPYC).", "r²SCAN+rVV10 relaxation of a slab in our DFT code, 3 runs (72 to 168 atoms): 99 to 1,280 s each on 16 vCPUs (AMD EPYC, Intel Xeon).", "r²SCAN+rVV10 single point of a slab in our DFT code, 3 runs (72 to 168 atoms): 84 to 413 s each on 16 vCPUs (Intel Xeon)."]}